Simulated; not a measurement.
{"formula": "AgTa4S8", "space_group": "P6_3/mmc", "property": "Bader charges", "method": {"name": "r²SCAN, with Bader's analysis of the density", "program": "our DFT code", "known_error": "In our tests on over 100 crystals, our DFT code's and VASP's mean charges of an element differed by 0.01 e in the median, and by about 0.3 e at most, in perchlorates, where our DFT code's match a calculation with all the electrons."}, "notes": ["A Bader charge is not an oxidation state: in a salt it's usually smaller, and in an alloy it also counts how the atoms share the space.", "Our own script averages the atoms' charges, and gives any maximum of the density on a bond between two like atoms of a non-metal or metalloid to those atoms.", "Electrons between the atoms, as in an electride, count as an atom's unless the density has a maximum there.", "The values leave out spin–orbit coupling."], "structure": {"cell": {"a": 6.705, "c": 13.33}, "sites": [["Ag", "2a", 0, 0, 0], ["Ta", "2b", 0, 0, 0.25], ["Ta", "6h", 0.4921, 0.9842, 0.25], ["S", "4f", "1/3", "2/3", 0.1287], ["S", "12k", 0.1701, 0.3402, 0.6359]], "relaxed_in": "r²SCAN", "starting_structure": "a guess, made by putting other elements into another crystal's structure, and relaxing or resizing it with learned potentials"}, "values": {"mean_charges_e": {"Ag": 0.57, "Ta": 1.8, "S": -0.97}, "mean_basin_volumes_Å3": {"Ag": 18.3, "Ta": 12.8, "S": 23.7}}, "ground_state": {"method": "r²SCAN", "program": "our DFT code", "energy_above_hull_meV_per_atom": 0, "magnetic_order": "none"}, "run_times": {"this_property": ["Our DFT code, r²SCAN single point with Bader charges (26 atoms, 256 k-points): 25 s on 16 vCPUs (AMD EPYC)."]}}